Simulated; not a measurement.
{"material": "Fd-3m LiZn(111) on P4/nmm WO₃(001)", "family": "metals on semiconductors and insulators", "design": {"substrate": "WO3", "film": "LiZn", "fit": 1}, "method": "One abrupt interface between two stoichiometric slabs in vacuum, at 0 K, with the film strained to the substrate. Indices are on the axes of each space group's standard setting. Each crystal was relaxed beforehand in r²SCAN+rVV10 in VASP. The learned potential PET-MAD ranked its faces and endings, and with D3 chose the arrangement, and but for magnetic metals and some other magnets set the film's thinning and inner displacements and each slab's far face, which DFT holds as they are. r²SCAN+rVV10 in our DFT code (PAW, 480 eV, dipole correction) relaxed up to 6 Å on each side of the interface, and the same atoms of each slab alone, for up to three pairs of endings. The values are those of the pair with the highest work of separation less the cost of its two cuts, which is the potential's less what the bare slabs gain in DFT. Band edges are those of the unstrained bulk crystals in HSE06, plus any spin–orbit shift from r²SCAN in VASP, lined up by the atoms' potentials in each slab's middle, and followed to the interface along any field there.", "check_against_measurements": {"summary": "The barriers were compared with published measurements on 249 pairs, whatever face was measured and with a pair's two barriers related by its measured gap, and were 0.45 eV off for electrons and 0.53 for holes (root mean square), with the largest misses on wide gaps. Their differences between two substrates under one metal beat predicting none, though for electrons only narrowly without the gaps of over 5 eV, but those between two metals on one substrate didn't: they were 0.44 eV off against 0.38, though 70% of those measured at 0.2 eV or more had the right sign. The works were compared with those of 62 pairs, mostly from liquid drops on ceramics or glass and then raised by 28% (the median by which the solid metals' calculated surface energies exceed their liquids' measured surface tensions), and were 0.76 J/m² too high on average, most of all on nitrides, SiC and diamond, and their differences were worse than predicting none (1.04 against 0.54 J/m²). The dipole is unchecked. Where two metals' barriers were calculated to differ by 0.65 eV or more, the measured difference was typically a third of that, so a ranking of metals is the calculation's, and may not hold in real contacts. The 25 electron barriers that were calculated at 0.6 eV or less, with 1.5 eV or more for holes, were 0.5 eV too low on average. About a fifth of the library was added after this comparison: most of its magnets, ordered alloys and semimetals, every crystal of over 24 atoms, and those with Pr, Nd or a noble gas. Eleven electron barriers with those metals, seven of them Cr's, were then 0.77 eV off, or 0.43 without Cr on BN, which was 2.2 eV too low. Three more were stopped unfinished.", "properties": {"electron barrier": {"bar": "missed, with an error in a change of substrate of 0.63 eV, against a bar of 0.40 and 1.31 for predicting no change", "least_change_taken_as_resolved": "0.65 eV"}, "hole barrier": {"bar": "missed, with an error in a change of substrate of 0.80 eV, against a bar of 0.40 and 1.71 for predicting no change", "least_change_taken_as_resolved": "0.8 eV"}}, "failed": {"a barrier's change between two metals on one substrate": "an error of 0.44 eV, against a bar of 0.40 and 0.38 for predicting no change", "work of separation": "an error in a change of 1.04 J/m², against a bar of 0.45 and 0.54 for predicting no change"}}, "known_limit": "Against measurements of liquid metals on crystals with a gap, this method's works of separation did worse than predicting no change. They are those of ideal, clean faces, and can be many times the measured ones, above all on diamond, SiC and nitrides.", "warnings": ["Nothing tests how far the two crystals would react in time, or whether this interface could be grown. Other faces, endings or oxygen contents can give very different values."], "caution": "Some of these results are doubtful; see the notes after them.", "substrate": {"formula": "WO3", "space_group": "P4/nmm", "lattice_lengths_A": [5.302, 5.302, 3.92], "face": "(001)", "cells_in_the_ending": 1, "outer_planes_before_relaxing": "O, WO₄ at 2.0 Å, W at 2.3 Å (the cut goes through a plane of O₂, and leaves it partly filled, with O)", "on_the_relaxed_bare_face": "each element's outermost atom lies at a depth of 0.0 Å for O and 1.7 Å for W", "hse06_gap_eV": 1.66, "r2scan_rvv10_gap_without_spin_orbit_coupling_eV": 0.94, "spin_orbit_coupling_included": true, "bare_ionisation_energy_eV": 8.54, "bare_electron_affinity_eV": 6.88}, "film": {"formula": "LiZn", "space_group": "Fd-3m", "lattice_lengths_A": [6.076, 6.076, 6.076], "face": "(111)", "cells_in_the_ending": 1, "outer_planes_before_relaxing": "Li, Zn at 0.9 Å, Zn at 1.8 Å, Li at 2.6 Å", "on_the_relaxed_bare_face": "each element's outermost atom lies at a depth of 0.0 Å for Li and 1.1 Å for Zn", "note": "The lattice lengths are the unstrained crystal's, and the bare levels the strained film's.", "bare_work_function_eV": 2.97}, "fit": "5 cells of LiZn(111) on 3 of WO₃(001), with [1-21] along [110], in 84.3 Å² and 224 atoms; the film is strained by +4.7% and +0.8% in the plane and −0.5% along its normal", "values": {"electron_barrier_eV": -0.81, "hole_barrier_eV": 2.48, "work_of_separation_J_per_m2": 1.74, "shortest_distance_across_A": 1.87, "interface_dipole_eV": -3.1}, "standard_errors": {"electron_barrier_eV": 0.81, "hole_barrier_eV": 0.81, "interface_dipole_eV": 0.81}, "definitions": {"electron_barrier_eV": "The substrate's conduction edge less the Fermi level.", "hole_barrier_eV": "The Fermi level less the substrate's valence edge.", "work_of_separation_J_per_m2": "The energy to part the interface into two relaxed slabs, with the film still strained.", "shortest_distance_across_A": "The shortest distance between an atom of the substrate and one of the film.", "interface_dipole_eV": "How far joining raises the film's levels against the substrate's, from where a common vacuum level puts them.", "standard_errors": "Rough allowances for tied endings, a field in a slab, charge in r²SCAN's bands or a semimetal's gap on the k-mesh. They aren't statistical, and leave out the method's own error."}, "search": ["the learned potential PET-MAD, with D3's dispersion, relaxed 32 placings, and has a work of separation of 1.75 J/m² for this one", "WO₃ ends, before relaxing and in one cell of its face, in O, WO₄ at 2.0 Å, W at 2.3 Å (the cut goes through a plane of O₂, and leaves it partly filled, with O)", "LiZn ends, before relaxing and in one cell of its face, in Li, Zn at 0.9 Å, Zn at 1.8 Å, Li at 2.6 Å"], "other_endings": [], "bonding": "shortest distance across 1.87 Å (Li–O, the film's atom first); contacts within 1.17 times their covalent radii and 0.7 Å of both atoms' shortest: Li–O 16.6 per nm² at 1.87–2.27 Å, Zn–O 4.7 per nm² at 1.90–2.18 Å", "structure": {"cell_A": [[5.302, 5.302, 0.0], [-10.605, 5.302, 0.0], [0.0, 0.0, 50.4]], "symbols": "O W O O O O W O O W O O O O W O O W O O O O W O O W O O O O W O O W O O O O W O O W O O O O W O O W O O O O W O O W O O O O W O O W O O O O W O O W O O O O W O O W O O O O W O O W O O O O W O O W O O O O W O O W O O O O W O O W O O O O W O O W O O O O W O O W O O O O W O O W O O O O W O Li Zn Zn Li Li Zn Zn Li Li Zn Zn Li Li Zn Zn Li Li Zn Zn Li Li Zn Zn Li Li Zn Zn Li Li Zn Zn Li Li Zn Zn Li Li Zn Zn Li Li Zn Zn Li Li Zn Zn Li Li Zn Zn Li Li Zn Zn Li Li Zn Zn Li Li Zn Zn Li Li Zn Zn Li Li Zn Zn Li Li Zn Zn Li Li Zn Zn Li", "substrate_atoms": 144, "positions_from_the_learned_potential_A": [[-5.3, 7.95, 6.72], [-5.3, 7.96, 8.4], [-1.35, 6.6, 8.68], [-3.95, 6.6, 8.68], [-3.96, 9.31, 8.67], [-6.66, 4.0, 8.67], [-2.65, 5.3, 9.09], [-5.31, 7.96, 10.73], [-2.65, 5.3, 10.81], [-5.3, 7.95, 12.48], [-1.33, 6.63, 12.74], [-3.98, 6.63, 12.74], [-3.98, 9.28, 12.74], [-6.63, 3.98, 12.74], [-2.65, 5.3, 12.99], [-5.3, 7.95, 14.65], [-2.65, 5.3, 14.75], [-5.3, 7.95, 16.4], [-1.33, 6.63, 16.66], [-3.98, 6.63, 16.66], [-3.98, 9.28, 16.66], [-6.63, 3.98, 16.66], [-2.65, 5.3, 16.91], [-5.3, 7.95, 18.57], [-2.65, 5.3, 18.67], [-5.3, 7.95, 20.32], [-1.33, 6.63, 20.58], [-3.98, 6.63, 20.58], [-3.98, 9.28, 20.58], [-6.63, 3.98, 20.58], [-2.65, 5.3, 20.83], [-5.3, 7.95, 22.49], [-2.65, 5.3, 22.59], [-5.3, 7.95, 24.24], [-1.33, 6.63, 24.5], [-3.98, 6.63, 24.5], [-3.98, 9.28, 24.5], [-6.63, 3.98, 24.5], [-2.65, 5.29, 24.57], [-5.36, 8.15, 26.39], [-2.62, 5.2, 26.5], [-5.31, 7.96, 28.08], [-1.43, 6.8, 28.41], [-4.12, 6.55, 28.22], [-3.91, 9.1, 28.75], [-6.5, 4.06, 28.46], [-2.68, 5.29, 28.35], [-2.79, 5.63, 30.2], [-0.0, 2.65, 6.72], [0.01, 2.65, 8.4], [-6.66, 6.6, 8.68], [-9.25, 6.6, 8.68], [1.35, 4.01, 8.67], [3.94, 4.0, 8.67], [-7.95, 5.3, 9.09], [-0.0, 2.66, 10.73], [-7.95, 5.3, 10.81], [0.0, 2.65, 12.48], [-6.63, 6.63, 12.74], [1.33, 1.33, 12.74], [1.33, 3.98, 12.74], [-6.63, 9.28, 12.74], [-7.95, 5.3, 12.99], [0.0, 2.65, 14.65], [-7.95, 5.3, 14.75], [0.0, 2.65, 16.4], [-6.63, 6.63, 16.66], [1.33, 1.33, 16.66], [1.33, 3.98, 16.66], [-6.63, 9.28, 16.66], [-7.95, 5.3, 16.91], [0.0, 2.65, 18.57], [-7.95, 5.3, 18.67], [0.0, 2.65, 20.32], [-6.63, 6.63, 20.58], [1.33, 1.33, 20.58], [1.33, 3.98, 20.58], [-6.63, 9.28, 20.58], [-7.95, 5.3, 20.83], [0.0, 2.65, 22.49], [-7.95, 5.3, 22.59], [0.0, 2.65, 24.24], [-6.63, 6.63, 24.5], [1.33, 1.33, 24.5], [1.33, 3.98, 24.5], [-6.63, 9.28, 24.5], [-7.96, 5.3, 24.67], [0.03, 2.66, 26.43], [-8.01, 5.29, 26.58], [-0.01, 2.66, 28.13], [-6.73, 6.8, 28.48], [1.18, 1.26, 28.7], [1.41, 3.83, 28.65], [-6.5, 9.36, 28.73], [-7.91, 5.29, 28.53], [-7.79, 5.3, 30.43], [-0.0, 7.95, 6.72], [-5.3, 2.65, 8.4], [-1.35, 1.3, 8.68], [1.35, 6.6, 8.68], [-3.96, 4.01, 8.67], [-1.36, 4.0, 8.67], [2.66, 5.3, 9.09], [-5.31, 2.66, 10.73], [2.65, 5.3, 10.81], [-0.0, 7.95, 12.48], [-1.33, 1.33, 12.74], [1.33, 6.63, 12.74], [-3.98, 3.98, 12.74], [-1.33, 3.98, 12.74], [2.65, 5.3, 12.99], [-0.0, 7.95, 14.65], [2.65, 5.3, 14.75], [-0.0, 7.95, 16.4], [-1.33, 1.33, 16.66], [1.33, 6.63, 16.66], [-3.98, 3.98, 16.66], [-1.33, 3.98, 16.66], [2.65, 5.3, 16.91], [-0.0, 7.95, 18.57], [2.65, 5.3, 18.67], [-0.0, 7.95, 20.32], [-1.33, 1.33, 20.58], [1.33, 6.63, 20.58], [-3.98, 3.98, 20.58], [-1.33, 3.98, 20.58], [2.65, 5.3, 20.83], [-0.0, 7.95, 22.49], [2.65, 5.3, 22.59], [-0.0, 7.95, 24.24], [-1.33, 1.33, 24.5], [1.33, 6.63, 24.5], [-3.98, 3.98, 24.5], [-1.33, 3.98, 24.5], [2.65, 5.3, 24.65], [-5.23, 2.72, 26.37], [2.67, 5.26, 26.57], [-5.3, 2.66, 28.07], [-1.39, 1.45, 28.49], [1.13, 6.5, 28.48], [-3.89, 3.81, 28.66], [-1.15, 4.09, 28.61], [2.65, 5.35, 28.49], [2.53, 5.44, 30.42], [-2.65, 8.41, 43.68], [-8.67, 5.57, 42.5], [-6.21, 4.84, 42.05], [-2.68, 8.37, 41.04], [-8.72, 5.52, 40.02], [-6.26, 4.8, 39.33], [-2.74, 8.32, 38.43], [-8.75, 5.49, 37.55], [-6.27, 4.78, 36.68], [-2.74, 8.32, 35.81], [-8.74, 5.47, 34.86], [-6.29, 4.72, 34.16], [-2.79, 8.22, 33.15], [-9.02, 5.34, 32.17], [-6.33, 4.71, 31.63], [-7.9, 7.94, 29.55], [-0.53, 0.99, 43.68], [-1.25, 3.44, 42.5], [1.21, 2.72, 42.05], [-0.56, 0.94, 41.04], [-1.29, 3.4, 40.02], [1.16, 2.68, 39.33], [-0.62, 0.89, 38.43], [-1.32, 3.37, 37.55], [1.15, 2.66, 36.68], [-0.62, 0.89, 35.81], [-1.34, 3.34, 35.04], [1.07, 2.64, 34.24], [-0.75, 0.73, 33.06], [-1.45, 3.3, 32.5], [0.8, 2.51, 31.8], [0.12, 5.21, 29.64], [-6.89, 7.35, 43.68], [3.0, 4.5, 42.5], [-5.15, 9.08, 42.05], [-6.92, 7.31, 41.04], [2.95, 4.46, 40.02], [-5.2, 9.04, 39.33], [-6.98, 7.26, 38.43], [2.92, 4.43, 37.55], [-5.21, 9.02, 36.68], [-6.98, 7.26, 35.81], [2.88, 4.44, 34.86], [-5.23, 8.97, 34.25], [-7.18, 7.16, 33.05], [2.75, 4.19, 32.11], [-5.39, 8.69, 31.81], [-10.59, 5.3, 29.63], [-3.71, 4.17, 43.68], [-4.43, 6.63, 42.5], [-1.97, 5.9, 42.05], [-3.74, 4.13, 41.04], [-4.47, 6.58, 40.02], [-2.02, 5.86, 39.33], [-3.8, 4.07, 38.43], [-4.5, 6.55, 37.55], [-2.03, 5.84, 36.68], [-3.8, 4.07, 35.81], [-4.53, 6.53, 35.04], [-2.1, 5.79, 34.27], [-3.87, 3.99, 33.23], [-4.6, 6.43, 32.51], [-1.96, 5.78, 31.91], [-2.73, 7.69, 29.69], [0.54, 5.23, 43.68], [-0.19, 7.69, 42.5], [-3.03, 1.66, 42.05], [0.5, 5.19, 41.04], [-0.23, 7.64, 40.02], [-3.08, 1.62, 39.33], [0.44, 5.14, 38.43], [-0.26, 7.61, 37.55], [-3.09, 1.6, 36.68], [0.44, 5.14, 35.81], [-0.29, 7.59, 34.96], [-3.16, 1.59, 34.16], [0.34, 5.11, 33.13], [-0.3, 7.62, 32.31], [-3.18, 1.63, 31.62], [-3.83, 4.13, 30.54]], "relaxed_positions_A": [[-5.3, 7.95, 6.72], [-5.3, 7.96, 8.4], [-1.35, 6.6, 8.68], [-3.95, 6.6, 8.68], [-3.96, 9.31, 8.67], [-6.66, 4.0, 8.67], [-2.65, 5.3, 9.09], [-5.31, 7.96, 10.73], [-2.65, 5.3, 10.81], [-5.3, 7.95, 12.48], [-1.33, 6.63, 12.74], [-3.98, 6.63, 12.74], [-3.98, 9.28, 12.74], [-6.63, 3.98, 12.74], [-2.65, 5.3, 12.99], [-5.3, 7.95, 14.65], [-2.65, 5.3, 14.75], [-5.3, 7.95, 16.4], [-1.33, 6.63, 16.66], [-3.98, 6.63, 16.66], [-3.98, 9.28, 16.66], [-6.63, 3.98, 16.66], [-2.65, 5.3, 16.91], [-5.3, 7.95, 18.57], [-2.65, 5.3, 18.67], [-5.3, 7.95, 20.32], [-1.33, 6.63, 20.58], [-3.98, 6.63, 20.58], [-3.98, 9.28, 20.58], [-6.63, 3.98, 20.58], [-2.65, 5.3, 20.83], [-5.3, 7.95, 22.49], [-2.65, 5.3, 22.59], [-5.3, 7.95, 24.24], [-1.33, 6.63, 24.5], [-3.98, 6.63, 24.5], [-3.98, 9.28, 24.5], [-6.63, 3.98, 24.5], [-2.65, 5.3, 24.62], [-5.35, 8.12, 26.41], [-2.62, 5.26, 26.51], [-5.3, 7.96, 28.11], [-1.46, 6.84, 28.52], [-4.15, 6.53, 28.3], [-3.87, 9.09, 28.72], [-6.46, 4.11, 28.38], [-2.67, 5.29, 28.39], [-2.72, 5.5, 30.23], [-0.0, 2.65, 6.72], [0.01, 2.65, 8.4], [-6.66, 6.6, 8.68], [-9.25, 6.6, 8.68], [1.35, 4.01, 8.67], [3.94, 4.0, 8.67], [-7.95, 5.3, 9.09], [-0.0, 2.66, 10.73], [-7.95, 5.3, 10.81], [0.0, 2.65, 12.48], [-6.63, 6.63, 12.74], [1.33, 1.33, 12.74], [1.33, 3.98, 12.74], [-6.63, 9.28, 12.74], [-7.95, 5.3, 12.99], [0.0, 2.65, 14.65], [-7.95, 5.3, 14.75], [0.0, 2.65, 16.4], [-6.63, 6.63, 16.66], [1.33, 1.33, 16.66], [1.33, 3.98, 16.66], [-6.63, 9.28, 16.66], [-7.95, 5.3, 16.91], [0.0, 2.65, 18.57], [-7.95, 5.3, 18.67], [0.0, 2.65, 20.32], [-6.63, 6.63, 20.58], [1.33, 1.33, 20.58], [1.33, 3.98, 20.58], [-6.63, 9.28, 20.58], [-7.95, 5.3, 20.83], [0.0, 2.65, 22.49], [-7.95, 5.3, 22.59], [0.0, 2.65, 24.24], [-6.63, 6.63, 24.5], [1.33, 1.33, 24.5], [1.33, 3.98, 24.5], [-6.63, 9.28, 24.5], [-7.96, 5.3, 24.72], [0.06, 2.64, 26.44], [-8.02, 5.31, 26.57], [0.01, 2.66, 28.15], [-6.76, 6.83, 28.52], [1.18, 1.24, 28.74], [1.46, 3.8, 28.69], [-6.47, 9.39, 28.75], [-7.91, 5.28, 28.56], [-7.73, 5.22, 30.41], [-0.0, 7.95, 6.72], [-5.3, 2.65, 8.4], [-1.35, 1.3, 8.68], [1.35, 6.6, 8.68], [-3.96, 4.01, 8.67], [-1.36, 4.0, 8.67], [2.66, 5.3, 9.09], [-5.31, 2.66, 10.73], [2.65, 5.3, 10.81], [0.0, 7.95, 12.48], [-1.33, 1.33, 12.74], [1.33, 6.63, 12.74], [-3.98, 3.98, 12.74], [-1.33, 3.98, 12.74], [2.65, 5.3, 12.99], [0.0, 7.95, 14.65], [2.65, 5.3, 14.75], [0.0, 7.95, 16.4], [-1.33, 1.33, 16.66], [1.33, 6.63, 16.66], [-3.98, 3.98, 16.66], [-1.33, 3.98, 16.66], [2.65, 5.3, 16.91], [0.0, 7.95, 18.57], [2.65, 5.3, 18.67], [0.0, 7.95, 20.32], [-1.33, 1.33, 20.58], [1.33, 6.63, 20.58], [-3.98, 3.98, 20.58], [-1.33, 3.98, 20.58], [2.65, 5.3, 20.83], [0.0, 7.95, 22.49], [2.65, 5.3, 22.59], [0.0, 7.95, 24.24], [-1.33, 1.33, 24.5], [1.33, 6.63, 24.5], [-3.98, 3.98, 24.5], [-1.33, 3.98, 24.5], [2.65, 5.3, 24.7], [-5.24, 2.67, 26.36], [2.67, 5.27, 26.58], [-5.31, 2.66, 28.08], [-1.4, 1.47, 28.54], [1.11, 6.47, 28.46], [-3.86, 3.78, 28.63], [-1.12, 4.12, 28.54], [2.64, 5.35, 28.54], [2.55, 5.45, 30.42], [-2.68, 8.41, 43.77], [-8.71, 5.57, 42.6], [-6.25, 4.84, 42.15], [-2.72, 8.37, 41.14], [-8.75, 5.52, 40.12], [-6.3, 4.8, 39.43], [-2.77, 8.32, 38.52], [-8.78, 5.49, 37.65], [-6.31, 4.78, 36.77], [-2.77, 8.32, 35.9], [-8.75, 5.47, 34.99], [-6.31, 4.7, 34.22], [-2.79, 8.2, 33.17], [-9.03, 5.32, 32.2], [-6.32, 4.66, 31.69], [-7.85, 7.97, 29.62], [-0.56, 0.99, 43.77], [-1.28, 3.45, 42.6], [1.18, 2.72, 42.15], [-0.6, 0.95, 41.14], [-1.33, 3.4, 40.12], [1.13, 2.68, 39.43], [-0.65, 0.9, 38.52], [-1.36, 3.37, 37.65], [1.11, 2.66, 36.77], [-0.65, 0.9, 35.9], [-1.37, 3.33, 35.09], [1.05, 2.63, 34.26], [-0.77, 0.72, 33.1], [-1.45, 3.25, 32.53], [0.79, 2.47, 31.76], [0.05, 5.26, 29.7], [-6.93, 7.35, 43.77], [2.96, 4.51, 42.6], [-5.19, 9.08, 42.15], [-6.96, 7.31, 41.14], [2.91, 4.46, 40.12], [-5.24, 9.04, 39.43], [-7.02, 7.26, 38.52], [2.88, 4.43, 37.65], [-5.25, 9.03, 36.77], [-7.02, 7.26, 35.9], [2.88, 4.44, 34.97], [-5.24, 8.94, 34.27], [-7.18, 7.12, 33.08], [2.75, 4.16, 32.16], [-5.38, 8.67, 31.76], [-10.68, 5.41, 29.72], [-3.74, 4.17, 43.77], [-4.46, 6.63, 42.6], [-2.01, 5.9, 42.15], [-3.78, 4.13, 41.14], [-4.51, 6.58, 40.12], [-2.05, 5.86, 39.43], [-3.84, 4.08, 38.52], [-4.54, 6.55, 37.65], [-2.07, 5.84, 36.77], [-3.84, 4.08, 35.9], [-4.54, 6.53, 35.11], [-2.11, 5.78, 34.34], [-3.89, 3.98, 33.26], [-4.64, 6.42, 32.57], [-2.03, 5.75, 31.98], [-2.75, 7.71, 29.8], [0.5, 5.23, 43.77], [-0.22, 7.69, 42.6], [-3.07, 1.66, 42.15], [0.46, 5.19, 41.14], [-0.27, 7.64, 40.12], [-3.12, 1.62, 39.43], [0.41, 5.14, 38.52], [-0.3, 7.61, 37.65], [-3.13, 1.6, 36.77], [0.41, 5.14, 35.9], [-0.3, 7.58, 35.02], [-3.18, 1.57, 34.23], [0.33, 5.1, 33.16], [-0.33, 7.57, 32.26], [-3.22, 1.59, 31.69], [-3.84, 4.04, 30.53]], "largest_force_eV_per_A": 0.035}, "notes_on_the_results": {"warnings": ["Alone, the slab of WO₃ carries a field, by which its bare levels were moved 0.13 eV.", "WO₃'s bare levels, and so the dipole, are those of its partly filled plane, and may be far from a real surface's. So may the line-up, where the crystals hardly bond.", "The Fermi level has reached r²SCAN's own conduction band, whose carriers hold it back, so the barriers are less sure. The edges are read just behind the relaxed atoms.", "A negative barrier's size isn't reliable, since the edges were corrected after the charge had settled, and the k-mesh misses the band's extremum. It means that there is little or no barrier, and that the other is about the gap.", "The joined cell has rearranged, moving an atom of Li in LiZn by 1.5 Å, and another search could end elsewhere.", "The crystals have begun to react or mix, and the values include that. These atoms have lost at least half of their shortest bonds to their own crystal, and are bonded to the other: 2 Li of LiZn (from Zn to O)."]}, "run_times": ["structure search with the learned potential PET-MAD and D3 (224 atoms): 1,207 s on 16 vCPUs (AMD EPYC).", "r²SCAN+rVV10 potentials and edges of a bulk crystal in our DFT code (8 atoms): 8 s on 16 vCPUs (Intel Xeon).", "HSE06 band edges of a bulk crystal in our DFT code (8 atoms): 5 s on 16 vCPUs (AMD EPYC).", "r²SCAN+rVV10 relaxation of a slab in our DFT code, 3 runs (80 to 224 atoms): 72 to 444 s each on 16 vCPUs (AMD EPYC).", "r²SCAN+rVV10 single point of a slab in our DFT code, 2 runs (144 to 224 atoms): 111 to 402 s each on 60 vCPUs (AMD EPYC, Intel Xeon).", "r²SCAN+rVV10 single point of a slab in our DFT code (80 atoms): 127 s on 16 vCPUs (AMD EPYC)."]}